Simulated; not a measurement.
{"property": "segregation of a dopant, solute or vacancy to a planar fault", "host": "SiC", "host_structure": "4H", "fault": "single Shockley stacking fault (3,1) on (0 0 0 1)", "guest": "B on a site of C, at a charge of −1", "series": ["Guests on sites of C at the single Shockley stacking fault (3,1) on (0 0 0 1) in 4H-SiC"], "definition": "A segregation energy is that of the cell with the guest at a site, less that with it at the reference, 13.5 Å from the fault's middle. A negative one means that the fault binds the guest. The fault's numbers are Zhdanov's, counted towards the Si face. The cell has a uniform background of opposite charge, and no free carriers. The record is for this charge alone, which needn't be the stable one. The fault is polar: in r²SCAN an electron's potential energy steps by −0.009 eV across it, as the height rises towards the cation face. So a negative guest lies 0.009 eV higher anywhere below the fault, until free carriers screen the step. Its energies are shifted to count from the crystal on the other side, with the repeated cell's own field taken out. Every method takes r²SCAN's step, so they agree more than they otherwise would. The perfect crystal has two unlike sites, and the reference is the lower, which is cubic. Far from the fault the hexagonal one lies 0.076 eV higher in r²SCAN, and that much of such a site's energy isn't the fault's doing.", "method": "r²SCAN in VASP 6.6.1, with plane waves and PAW, in a fixed periodic cell of 288 sites, in which the faults lie 30 Å apart and the guest 10.7 Å from its images. The learned potential PET-MAD, which knows no charge, relaxed 24 starts, with the guest or its neighbours pushed off each site. r²SCAN relaxed every atom, from each ideal site, shaken and without symmetry. It took the PAW files C, Si and B, and our own optimiser moved the atoms. Any Bader charges are critic2's, on VASP's grid, and any moments are within the PAW spheres. The plane waves had a cutoff of 500 eV, with Gaussian smearing of 0.01 eV, and energies are taken to zero width. The k-mesh was 2×2×1, shifted off Γ. Each final structure was run with and without spin, unless it had closed shells and a gap of over 0.4 eV, and the lower state kept. HSE06 and PBEsol repeated the main sites as single points on r²SCAN's structures, at 500 and 500 eV. The structures were scaled by 1.001 for PBEsol, which brings the pure host to that functional's own volume. HSE06 began from r²SCAN's spin, at the one k-point (¼, ¼, ¼) and with a coarser grid for the orbitals, and its energies add r²SCAN's change from those to its own mesh and grid. There is no spin–orbit coupling, and no vibration or temperature. Neighbours are listed out to 2.30 Å, or to 1.22 times the nearest one's distance if that is more. The clean fault's and the perfect crystal's values are from smaller cells, with their own meshes and cutoffs. VASP's warning BRMIX is harmless where it comes from starting a charged cell with neutral atoms' densities.", "known_errors": "No segregation energy has been checked against a measurement. Wider or longer cells moved ten guests' energies by 0.003 eV (3%) on average, and at most by 0.019. A search with about three times the starts, and harder shakes, changed one of 32 cases drawn at random by over 0.01 eV: an interstitial H, by 0.08. None of those guests had a lone pair. Any checks and tests that are quoted were made in another program, our DFT code, on like cells. On 33 cases in semiconductors, the two programs' segregation energies differed on average by 0.005 eV (2%) in r²SCAN and 0.004 (2%) in HSE06, and at most by 0.04 of 1.5 eV.", "segregation_energy_on_the_site_nearest_the_fault's_middle_eV": {"r2SCAN": -0.053, "HSE06": -0.057, "PBEsol": -0.049}, "agreement": "The methods agree on the sign. They span 0.008, or 15% of their mean size.", "sites": [{"height_ang": 0.94, "segregation_energy_eV": {"r2SCAN": -0.053, "HSE06": -0.057, "PBEsol": -0.049}, "r2SCAN": {"without_the_guest": {"stacking": "cubic", "neighbours_ang": "4 Si at 1.885"}, "neighbours_ang": "3 Si at 1.905, 1 Si at 1.910", "move_off_the_site_ang": 0.0, "bader_charge_e": -2.6, "gap_on_a_mesh_that_misses_the_band_edges_eV": 2.39}}, {"height_ang": -1.58, "segregation_energy_eV": {"r2SCAN": 0.038, "HSE06": 0.035, "PBEsol": 0.039}, "r2SCAN": {"without_the_guest": {"stacking": "cubic", "neighbours_ang": "3 Si at 1.883, 1 Si at 1.888"}, "neighbours_ang": "3 Si at 1.903, 1 Si at 1.908", "move_off_the_site_ang": 0.01, "bader_charge_e": -2.6, "gap_on_a_mesh_that_misses_the_band_edges_eV": 2.38}}, {"height_ang": 3.46, "segregation_energy_eV": {"r2SCAN": -0.012}, "r2SCAN": {"without_the_guest": {"stacking": "hexagonal", "neighbours_ang": "3 Si at 1.884, 1 Si at 1.893"}, "neighbours_ang": "3 Si at 1.904, 1 Si at 1.919", "move_off_the_site_ang": 0.01, "bader_charge_e": -2.6, "gap_on_a_mesh_that_misses_the_band_edges_eV": 2.28}}, {"height_ang": -4.09, "segregation_energy_eV": {"r2SCAN": 0.083}, "r2SCAN": {"without_the_guest": {"stacking": "hexagonal", "neighbours_ang": "3 Si at 1.882, 1 Si at 1.894"}, "neighbours_ang": "3 Si at 1.902, 1 Si at 1.919", "move_off_the_site_ang": 0.01, "bader_charge_e": -2.6, "gap_on_a_mesh_that_misses_the_band_edges_eV": 2.29}}, {"height_ang": 13.53, "role": "the reference", "stands_at_eV": 0.0, "r2SCAN": {"without_the_guest": {"stacking": "cubic", "neighbours_ang": "4 Si at 1.886"}, "neighbours_ang": "4 Si at 1.906", "move_off_the_site_ang": 0.01, "bader_charge_e": -2.6, "gap_on_a_mesh_that_misses_the_band_edges_eV": 2.01}}, {"height_ang": -14.16, "segregation_energy_eV": {"r2SCAN": 0.085}, "r2SCAN": {"without_the_guest": {"stacking": "hexagonal", "neighbours_ang": "3 Si at 1.882, 1 Si at 1.894"}, "neighbours_ang": "3 Si at 1.902, 1 Si at 1.919", "move_off_the_site_ang": 0.01, "bader_charge_e": -2.6, "gap_on_a_mesh_that_misses_the_band_edges_eV": 1.98}}], "clean_fault_r2SCAN": {"energy_mJ_per_m2": 15.1, "expansion_along_the_normal_ang": 0.001, "volume_for_each_site_ang3": 10.32}, "perfect_crystal_r2SCAN": {"space_group": "P6_3mc (186)", "unstrained_cell_to_which_the_indices_refer": {"a_ang": 3.076, "b_ang": 3.076, "c_ang": 10.071, "alpha": 90.0, "beta": 90.0, "gamma": 120.0}, "bulk_modulus_at_fixed_shape_and_sites_GPa": 228, "unstrained_gap_on_its_own_denser_mesh_eV": 2.61}, "structures_r2SCAN": {"about": "The atoms are those nearest the guest, in Å from it, with z along the fault's normal.", "cell_ang": [[9.228, -5.328, 0.0], [0.0, 10.655, 0.0], [-1.538, -0.888, 30.214]], "at_a_height_of_0.94_ang": ["B 0.000 0.000 0.000", "Si -1.557 0.898 0.632", "Si -0.001 -1.797 0.632", "Si 1.556 0.899 0.632", "Si -0.001 0.000 -1.910", "C 1.555 2.689 0.000", "C 3.106 0.003 0.000", "C -1.551 -2.691 0.000", "C 1.551 -2.691 0.000", "C -1.555 2.689 0.000", "C -3.107 0.002 0.000", "C -0.001 1.792 -2.545", "C 1.551 -0.895 -2.545", "C -1.552 -0.896 -2.545", "C 1.555 0.898 2.546", "C -1.557 0.898 2.546", "C -0.001 -1.797 2.546", "Si -0.001 -0.001 3.125"], "at_the_reference": ["B 0.000 0.000 0.000", "Si -1.557 -0.899 0.631", "Si 0.000 1.797 0.631", "Si 1.557 -0.899 0.631", "Si 0.000 0.000 -1.908", "C 1.551 2.691 -0.002", "C 3.106 -0.003 -0.002", "C -1.555 -2.689 -0.002", "C 1.556 -2.689 -0.002", "C -3.106 -0.003 -0.002", "C -1.550 2.691 -0.003", "C 1.550 0.895 -2.544", "C 0.000 -1.791 -2.544", "C -1.551 0.895 -2.544", "C -1.556 -0.899 2.544", "C 0.001 1.797 2.545", "C 1.557 -0.898 2.544", "Si 0.000 0.000 3.118"]}, "run_times": ["r²SCAN relaxation of the perfect crystal, in VASP (8 atoms): 614 s on 16 vCPUs (AMD EPYC).", "r²SCAN relaxation of a fault, with single points of it and of the perfect crystal, in VASP, 2 runs (24 to 40 atoms): 473 to 1,213 s each on 32 vCPUs (AMD EPYC).", "a search of a guest's sites and forms on the learned potential PET-MAD (288 atoms): 218 s on 16 vCPUs (AMD EPYC).", "r²SCAN runs of the wide cell without a guest, in VASP, 2 runs (288 atoms): 826 to 6,084 s each on 32 vCPUs (AMD EPYC, Intel Xeon).", "r²SCAN relaxation and single point of a guest at one site, in VASP, 6 runs (288 atoms): 3,624 to 4,876 s each on 32 vCPUs (AMD EPYC).", "HSE06 single points on r²SCAN's structures, in VASP, 3 runs (288 atoms): 2,527 to 3,095 s each on 32 vCPUs (AMD EPYC).", "PBEsol search for the perfect crystal's volume, in VASP (8 atoms): 41 s on 16 vCPUs (AMD EPYC).", "PBEsol single points on r²SCAN's structures, in VASP, 3 runs (288 atoms): 367 to 581 s each on 32 vCPUs (AMD EPYC)."]}